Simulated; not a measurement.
{"formula": "Ir3S4", "space_group": "C2/m", "property": "plasma frequency and Fermi velocity", "method": {"name": "r²SCAN", "program": "The DFT code and BoltzTraP2 26.3.1", "known_error": "In our tests on 28 metals, its plasma frequencies missed the measured ones by 13% in the median and were mostly too high, most of all in the magnets Fe and FeSn, at 1.7 and 2.6 times the measured."}, "notes": ["BoltzTraP2 interpolated the bands from 191 irreducible k-points. The sums over the Fermi surface are at 300 K, without spin–orbit coupling. The plasma frequency is Drude's, unscreened. All electrons are taken to have one mean free path λ, which isn't calculated. Correlations that make electrons heavier are left out."], "structure": {"cell": {"a": 10.46, "b": 10.823, "c": 6.285, "beta": 108.14}, "sites": [["Ir", "2a", 0, 0, 0], ["Ir", "4h", 0, 0.1616, 0.5], ["Ir", "4i", 0.3492, 0, 0.5558], ["Ir", "8j", 0.1362, 0.3535, 0.0478], ["S", "4i", 0.117, 0, 0.389], ["S", "4i", 0.4142, 0, 0.2315], ["S", "8j", 0.1259, 0.1583, 0.8856], ["S", "8j", 0.1472, 0.2916, 0.3961]], "relaxed_in": "r²SCAN", "starting_structure": "a guess, made by putting other elements into another crystal's structure, and relaxing or resizing it with learned potentials"}, "values": {"plasma_frequency_eV": 1.43, "rms_fermi_velocity_1e5_m_per_s": 2.85, "resistivity_times_mean_free_path_1e-16_ohm_m2": 72.5, "lowest_plasma_frequency_eV": 1.22, "highest_plasma_frequency_eV": 1.64, "resistivity_times_mean_free_path_along_best_axis_1e-16_ohm_m2": 57.4, "resistivity_times_mean_free_path_along_worst_axis_1e-16_ohm_m2": 89.4}, "ground_state": {"method": "r²SCAN", "program": "dft", "energy_above_hull_meV_per_atom": 9, "magnetic_order": "none"}, "notes_on_the_results": {"notes": ["The plasma frequency is 1.64 eV at 22° from c, 1.40 at 5° from [101] and 1.22 along b, with a root mean square of 1.43. On their own k-mesh, these sums have 0.16 states per eV and atom at the Fermi level.", "The resistivity times λ is 57.4 × 10⁻¹⁶ Ω m² at 12° from c, 78.5 at 12° from the normal to the bc plane and 89.4 along b, with a harmonic mean of 72.5."]}, "run_times": {"this_property": ["r²SCAN single point with band energies, 3 runs (21 atoms, 144 k-points): from 18 s (bands at 76 k-points) to 52 s (bands at 320 k-points) on 16 vCPUs (AMD EPYC), summing to 1.7 min.", "BoltzTraP2, band interpolation and Boltzmann transport, 2 runs (21 atoms, 5 bands): 3 s (76 irreducible k-points) and 3 s (191 irreducible k-points) on 4 vCPUs (AMD EPYC).", "Together these used 28 vCPU-minutes."]}}